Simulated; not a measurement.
{"material": "Fm-3m Al(111) on Cmc2₁ Gd₃GaO₆(110)", "family": "metals on semiconductors and insulators", "design": {"substrate": "Gd3GaO6", "film": "Al", "fit": 1}, "method": "One abrupt interface between two stoichiometric slabs in vacuum, at 0 K, with the film strained to the substrate. Indices are on the axes of each space group's standard setting. Each crystal was relaxed beforehand in r²SCAN+rVV10 in VASP. The learned potential PET-MAD ranked its faces and endings, and with D3 chose the arrangement, and but for magnetic metals and some other magnets set the film's thinning and inner displacements and each slab's far face, which DFT holds as they are. r²SCAN+rVV10 in our DFT code (PAW, 480 eV, dipole correction) relaxed up to 6 Å on each side of the interface, and the same atoms of each slab alone, for up to three pairs of endings. The values are those of the pair with the highest work of separation less the cost of its two cuts, which is the potential's less what the bare slabs gain in DFT. Band edges are those of the unstrained bulk crystals in HSE06, plus any spin–orbit shift from r²SCAN in VASP, lined up by the atoms' potentials in each slab's middle, and followed to the interface along any field there.", "check_against_measurements": {"summary": "The barriers were compared with published measurements on 249 pairs, whatever face was measured and with a pair's two barriers related by its measured gap, and were 0.45 eV off for electrons and 0.53 for holes (root mean square), with the largest misses on wide gaps. Their differences between two substrates under one metal beat predicting none, though for electrons only narrowly without the gaps of over 5 eV, but those between two metals on one substrate didn't: they were 0.44 eV off against 0.38, though 70% of those measured at 0.2 eV or more had the right sign. The works were compared with those of 62 pairs, mostly from liquid drops on ceramics or glass and then raised by 28% (the median by which the solid metals' calculated surface energies exceed their liquids' measured surface tensions), and were 0.76 J/m² too high on average, most of all on nitrides, SiC and diamond, and their differences were worse than predicting none (1.04 against 0.54 J/m²). The dipole is unchecked. Where two metals' barriers were calculated to differ by 0.65 eV or more, the measured difference was typically a third of that, so a ranking of metals is the calculation's, and may not hold in real contacts. The 25 electron barriers that were calculated at 0.6 eV or less, with 1.5 eV or more for holes, were 0.5 eV too low on average. About a fifth of the library was added after this comparison: most of its magnets, ordered alloys and semimetals, every crystal of over 24 atoms, and those with Pr, Nd or a noble gas. Eleven electron barriers with those metals, seven of them Cr's, were then 0.77 eV off, or 0.43 without Cr on BN, which was 2.2 eV too low. Three more were stopped unfinished.", "properties": {"electron barrier": {"bar": "missed, with an error in a change of substrate of 0.63 eV, against a bar of 0.40 and 1.31 for predicting no change", "least_change_taken_as_resolved": "0.65 eV"}, "hole barrier": {"bar": "missed, with an error in a change of substrate of 0.80 eV, against a bar of 0.40 and 1.71 for predicting no change", "least_change_taken_as_resolved": "0.8 eV"}}, "failed": {"a barrier's change between two metals on one substrate": "an error of 0.44 eV, against a bar of 0.40 and 0.38 for predicting no change", "work of separation": "an error in a change of 1.04 J/m², against a bar of 0.45 and 0.54 for predicting no change"}}, "known_limit": "Against measurements of liquid metals on crystals with a gap, this method's works of separation did worse than predicting no change. They are those of ideal, clean faces, and can be many times the measured ones, above all on diamond, SiC and nitrides. Where our DFT code holds a lanthanide's 4f shell in the core, it uses pslibrary's PAW files with an added f projector. That projector was set by agreement with VASP, so a repeat in VASP isn't wholly independent.", "warnings": ["The 4f electrons of Gd are held in the core, as for a trivalent atom, by pslibrary's PAW files with an added f projector that was set by agreement with VASP.", "Nothing tests how far the two crystals would react in time, or whether this interface could be grown. Other faces, endings or oxygen contents can give very different values."], "substrate": {"formula": "Gd3GaO6", "space_group": "Cmc2_1", "lattice_lengths_A": [8.907, 11.164, 5.448], "face": "(110)", "cells_in_the_ending": 1, "outer_planes_before_relaxing": "O, GdO at 0.4 Å, GaO at 1.2 Å, GdO at 1.9 Å", "on_the_relaxed_bare_face": "each element's outermost atom lies at a depth of 0.0 Å for O, 0.2 Å for Gd and 0.7 Å for Ga", "hse06_gap_eV": 5.33, "r2scan_rvv10_gap_without_spin_orbit_coupling_eV": 4.24, "spin_orbit_coupling_included": true, "bare_ionisation_energy_eV": 6.17, "bare_electron_affinity_eV": 0.85}, "film": {"formula": "Al", "space_group": "Fm-3m", "lattice_lengths_A": [3.978, 3.978, 3.978], "face": "(111)", "cells_in_the_ending": 1, "outer_planes_before_relaxing": "Al, Al at 2.3 Å", "note": "The lattice lengths are the unstrained crystal's, and the bare levels the strained film's.", "bare_work_function_eV": 4.07}, "fit": "12 cells of Al(111) on 2 of Gd₃GaO₆(110), with [10-1] along [001], in 77.8 Å² and 192 atoms; the film is strained by −2.3% and −3.1% in the plane and +2.3% along its normal", "values": {"electron_barrier_eV": 1.13, "hole_barrier_eV": 4.2, "work_of_separation_J_per_m2": 1.07, "shortest_distance_across_A": 1.89, "interface_dipole_eV": 2.09}, "standard_errors": {}, "definitions": {"electron_barrier_eV": "The substrate's conduction edge less the Fermi level.", "hole_barrier_eV": "The Fermi level less the substrate's valence edge.", "work_of_separation_J_per_m2": "The energy to part the interface into two relaxed slabs, with the film still strained.", "shortest_distance_across_A": "The shortest distance between an atom of the substrate and one of the film.", "interface_dipole_eV": "How far joining raises the film's levels against the substrate's, from where a common vacuum level puts them."}, "search": ["the learned potential PET-MAD, with D3's dispersion, relaxed 32 placings, and has a work of separation of 1.29 J/m² for this one", "Gd₃GaO₆ ends, before relaxing and in one cell of its face, in O, GdO at 0.4 Å, GaO at 1.2 Å, GdO at 1.9 Å", "the potential has no spin, and was given Y in place of Gd"], "other_endings": [], "bonding": "shortest distance across 1.89 Å (Al–O, the film's atom first); contacts within 1.17 times their covalent radii and 0.7 Å of both atoms' shortest: Al–O 5.1 per nm² at 1.89–1.91 Å, Al–Gd 6.4 per nm² at 2.97–3.65 Å", "structure": {"cell_A": [[5.448, 0.0, 0.0], [0.0, 14.281, 0.0], [0.0, 0.0, 48.0]], "symbols": "O Gd O Ga O Gd O O Gd O O Gd O O Gd O Ga O Gd O O Gd O Ga O Gd O O Gd O O Gd O O Gd O Ga O Gd O O Gd O Ga O Gd O O Gd O O Gd O O Gd O Ga O Gd O O Gd O Ga O Gd O O Gd O O Gd O O Gd O Ga O Gd O O Gd O Ga O Gd O O Gd O O Gd O O Gd O Ga O Gd O O Gd O Ga O Gd O O Gd O O Gd O O Gd O Ga O Gd O Al Al Al Al Al Al Al Al Al Al Al Al Al Al Al Al Al Al Al Al Al Al Al Al Al Al Al Al Al Al Al Al Al Al Al Al Al Al Al Al Al Al Al Al Al Al Al Al Al Al Al Al Al Al Al Al Al Al Al Al Al Al Al Al Al Al Al Al Al Al Al Al", "substrate_atoms": 120, "positions_from_the_learned_potential_A": [[1.18, 6.86, 7.02], [0.46, 4.82, 7.29], [1.3, 2.86, 7.27], [0.49, 1.28, 7.75], [4.15, 1.4, 8.07], [2.95, 6.75, 8.64], [4.21, 4.8, 8.54], [1.55, 5.0, 9.1], [2.77, 3.04, 9.17], [1.46, 1.11, 9.42], [4.15, 6.88, 10.52], [0.01, 4.86, 10.7], [4.22, 2.96, 10.91], [1.49, 3.22, 11.19], [0.26, 1.37, 11.31], [1.31, 6.47, 11.92], [3.14, 6.65, 12.05], [4.1, 5.17, 12.66], [2.97, 3.18, 12.78], [3.89, 0.85, 13.12], [1.17, 1.53, 13.66], [0.24, 6.34, 14.0], [1.37, 4.36, 14.12], [0.41, 2.87, 14.73], [4.04, 3.08, 14.9], [2.97, 1.04, 15.47], [4.21, 6.31, 15.65], [1.48, 6.58, 15.87], [2.72, 4.66, 16.16], [1.37, 2.61, 16.32], [4.1, 1.36, 17.43], [5.44, 6.45, 17.59], [4.21, 4.53, 17.88], [1.48, 4.8, 18.1], [0.24, 2.93, 18.28], [1.32, 0.89, 18.85], [3.14, 1.1, 19.02], [4.1, 6.75, 19.63], [2.97, 4.77, 19.75], [3.89, 2.44, 20.09], [1.17, 3.12, 20.63], [0.24, 0.79, 20.97], [1.37, 5.94, 21.09], [0.4, 4.47, 21.63], [4.03, 4.64, 21.89], [2.95, 2.6, 22.39], [4.2, 0.74, 22.58], [1.48, 1.01, 22.85], [2.71, 6.25, 23.05], [1.4, 4.22, 23.2], [4.07, 2.82, 24.4], [0.02, 0.93, 24.5], [4.21, 6.15, 24.73], [1.48, 6.33, 25.12], [0.18, 4.44, 25.03], [1.25, 2.59, 25.64], [3.02, 2.74, 25.95], [3.62, 1.25, 26.85], [3.05, 6.31, 26.57], [3.98, 4.19, 26.76], [1.18, 14.0, 7.02], [0.46, 11.96, 7.29], [1.3, 10.0, 7.27], [0.49, 8.42, 7.75], [4.15, 8.54, 8.07], [2.95, 13.89, 8.64], [4.21, 11.94, 8.54], [1.55, 12.14, 9.1], [2.77, 10.18, 9.17], [1.46, 8.25, 9.42], [4.15, 14.02, 10.52], [0.01, 12.0, 10.7], [4.22, 10.1, 10.91], [1.49, 10.36, 11.19], [0.26, 8.51, 11.31], [1.31, 13.61, 11.92], [3.14, 13.79, 12.05], [4.1, 12.31, 12.66], [2.97, 10.32, 12.78], [3.89, 8.0, 13.12], [1.17, 8.67, 13.66], [0.24, 13.48, 14.0], [1.37, 11.5, 14.12], [0.41, 10.01, 14.73], [4.04, 10.22, 14.9], [2.97, 8.18, 15.47], [4.21, 13.45, 15.65], [1.48, 13.72, 15.87], [2.72, 11.8, 16.16], [1.37, 9.75, 16.32], [4.1, 8.5, 17.43], [5.44, 13.59, 17.59], [4.21, 11.67, 17.88], [1.48, 11.94, 18.1], [0.24, 10.07, 18.28], [1.32, 8.03, 18.85], [3.14, 8.24, 19.02], [4.1, 13.89, 19.63], [2.97, 11.91, 19.75], [3.89, 9.58, 20.09], [1.17, 10.26, 20.63], [0.24, 7.93, 20.97], [1.37, 13.08, 21.09], [0.39, 11.61, 21.64], [4.02, 11.79, 21.89], [2.95, 9.74, 22.37], [4.2, 7.89, 22.57], [1.48, 8.15, 22.84], [2.7, 13.39, 23.06], [1.36, 11.36, 23.22], [4.06, 10.01, 24.35], [0.01, 8.05, 24.51], [4.18, 13.32, 24.8], [1.41, 13.47, 25.09], [0.13, 11.56, 25.04], [1.24, 9.67, 25.62], [3.01, 9.77, 25.89], [4.06, 8.34, 26.57], [2.93, 13.45, 26.56], [3.59, 11.29, 26.81], [0.61, 9.47, 40.98], [1.98, 10.27, 38.62], [1.98, 8.7, 36.27], [0.61, 9.49, 33.92], [1.97, 10.3, 31.52], [1.98, 8.68, 29.22], [1.97, 11.85, 40.98], [3.34, 12.65, 38.62], [3.34, 11.08, 36.27], [1.98, 11.87, 33.92], [3.36, 12.65, 31.63], [3.41, 11.06, 28.67], [3.34, 9.47, 40.98], [4.7, 10.27, 38.62], [4.7, 8.7, 36.27], [3.34, 9.49, 33.92], [4.68, 10.28, 31.51], [4.66, 8.56, 28.34], [4.7, 11.85, 40.98], [0.62, 12.65, 38.62], [0.61, 11.08, 36.27], [4.7, 11.87, 33.92], [0.62, 12.65, 31.64], [0.63, 11.01, 29.19], [0.61, 14.23, 40.98], [1.98, 0.75, 38.62], [1.98, 13.46, 36.27], [0.61, 14.25, 33.92], [2.0, 0.79, 31.62], [2.01, 13.43, 29.45], [1.97, 2.33, 40.98], [3.34, 3.13, 38.62], [3.34, 1.56, 36.27], [1.98, 2.35, 33.92], [3.36, 3.15, 31.49], [3.39, 1.48, 28.71], [3.34, 14.23, 40.98], [4.7, 0.75, 38.62], [4.7, 13.46, 36.27], [3.34, 14.25, 33.92], [4.7, 0.78, 31.57], [4.75, 13.41, 29.36], [4.7, 2.33, 40.98], [0.62, 3.13, 38.62], [0.61, 1.56, 36.27], [4.7, 2.35, 33.92], [0.61, 3.15, 31.55], [0.61, 1.57, 29.27], [0.61, 4.71, 40.98], [1.98, 5.51, 38.62], [1.98, 3.94, 36.27], [0.61, 4.73, 33.92], [1.94, 5.51, 31.63], [1.86, 3.93, 29.22], [1.97, 7.09, 40.98], [3.34, 7.89, 38.62], [3.34, 6.32, 36.27], [1.98, 7.11, 33.92], [3.32, 7.95, 31.64], [3.32, 6.33, 29.53], [3.34, 4.71, 40.98], [4.7, 5.51, 38.62], [4.7, 3.94, 36.27], [3.34, 4.73, 33.92], [4.72, 5.51, 31.61], [4.54, 4.0, 28.56], [4.7, 7.09, 40.98], [0.62, 7.89, 38.62], [0.61, 6.32, 36.27], [4.7, 7.11, 33.92], [0.58, 7.9, 31.5], [0.56, 6.32, 29.11]], "relaxed_positions_A": [[1.18, 6.86, 7.02], [0.46, 4.82, 7.29], [1.3, 2.86, 7.27], [0.49, 1.28, 7.75], [4.15, 1.4, 8.07], [2.95, 6.75, 8.64], [4.21, 4.8, 8.54], [1.55, 5.0, 9.1], [2.77, 3.04, 9.17], [1.46, 1.11, 9.42], [4.15, 6.88, 10.52], [0.01, 4.86, 10.7], [4.22, 2.96, 10.91], [1.49, 3.22, 11.19], [0.26, 1.37, 11.31], [1.31, 6.47, 11.92], [3.14, 6.65, 12.05], [4.1, 5.17, 12.66], [2.97, 3.18, 12.78], [3.89, 0.85, 13.12], [1.17, 1.53, 13.66], [0.24, 6.34, 14.0], [1.37, 4.36, 14.12], [0.41, 2.87, 14.73], [4.04, 3.08, 14.9], [2.97, 1.04, 15.47], [4.21, 6.31, 15.65], [1.48, 6.58, 15.87], [2.72, 4.66, 16.16], [1.37, 2.61, 16.32], [4.1, 1.36, 17.43], [5.44, 6.45, 17.59], [4.21, 4.53, 17.88], [1.48, 4.8, 18.1], [0.24, 2.93, 18.28], [1.32, 0.89, 18.85], [3.14, 1.1, 19.02], [4.1, 6.75, 19.63], [2.97, 4.77, 19.75], [3.89, 2.44, 20.09], [1.17, 3.12, 20.63], [0.24, 0.79, 20.97], [1.37, 5.94, 21.09], [0.41, 4.46, 21.67], [4.05, 4.65, 21.88], [2.96, 2.61, 22.45], [4.2, 0.75, 22.62], [1.47, 1.0, 22.87], [2.72, 6.24, 23.12], [1.38, 4.21, 23.23], [4.07, 2.86, 24.45], [0.01, 0.93, 24.59], [4.22, 6.15, 24.8], [1.51, 6.34, 25.13], [0.21, 4.45, 25.16], [1.32, 2.55, 25.66], [3.07, 2.76, 26.04], [3.72, 1.26, 26.9], [3.03, 6.32, 26.69], [4.02, 4.2, 26.87], [1.18, 14.0, 7.02], [0.46, 11.96, 7.29], [1.3, 10.0, 7.27], [0.49, 8.42, 7.75], [4.15, 8.54, 8.07], [2.95, 13.89, 8.64], [4.21, 11.94, 8.54], [1.55, 12.14, 9.1], [2.77, 10.18, 9.17], [1.46, 8.25, 9.42], [4.15, 14.02, 10.52], [0.01, 12.0, 10.7], [4.22, 10.1, 10.91], [1.49, 10.36, 11.19], [0.26, 8.51, 11.31], [1.31, 13.61, 11.92], [3.14, 13.79, 12.05], [4.1, 12.31, 12.66], [2.97, 10.32, 12.78], [3.89, 8.0, 13.12], [1.17, 8.67, 13.66], [0.24, 13.48, 14.0], [1.37, 11.5, 14.12], [0.41, 10.01, 14.73], [4.04, 10.22, 14.9], [2.97, 8.18, 15.47], [4.21, 13.45, 15.65], [1.48, 13.72, 15.87], [2.72, 11.8, 16.16], [1.37, 9.75, 16.32], [4.1, 8.5, 17.43], [5.44, 13.59, 17.59], [4.21, 11.67, 17.88], [1.48, 11.94, 18.1], [0.24, 10.07, 18.28], [1.32, 8.03, 18.85], [3.14, 8.24, 19.02], [4.1, 13.89, 19.63], [2.97, 11.91, 19.75], [3.89, 9.58, 20.09], [1.17, 10.26, 20.63], [0.24, 7.93, 20.97], [1.37, 13.08, 21.09], [0.4, 11.6, 21.68], [4.04, 11.8, 21.88], [2.95, 9.76, 22.44], [4.21, 7.9, 22.6], [1.48, 8.14, 22.83], [2.7, 13.37, 23.14], [1.34, 11.35, 23.27], [4.07, 10.03, 24.41], [0.02, 8.05, 24.57], [4.19, 13.32, 24.87], [1.43, 13.46, 25.12], [0.15, 11.55, 25.21], [1.31, 9.63, 25.65], [3.06, 9.77, 25.99], [4.12, 8.35, 26.65], [2.92, 13.47, 26.67], [3.64, 11.29, 26.88], [0.65, 9.53, 41.1], [2.01, 10.33, 38.73], [2.01, 8.75, 36.38], [0.65, 9.54, 34.03], [2.01, 10.35, 31.61], [2.03, 8.7, 29.26], [2.01, 11.91, 41.1], [3.38, 12.71, 38.73], [3.38, 11.13, 36.38], [2.01, 11.92, 34.03], [3.4, 12.7, 31.75], [3.48, 11.07, 28.76], [3.37, 9.53, 41.1], [4.74, 10.33, 38.73], [4.74, 8.75, 36.38], [3.38, 9.54, 34.03], [4.72, 10.33, 31.6], [4.72, 8.59, 28.42], [4.74, 11.91, 41.1], [0.65, 12.71, 38.73], [0.65, 11.13, 36.38], [4.74, 11.92, 34.03], [0.66, 12.7, 31.72], [0.71, 11.07, 29.2], [0.65, 14.29, 41.1], [2.01, 0.81, 38.73], [2.01, 13.51, 36.38], [0.65, 14.31, 34.03], [2.04, 0.85, 31.71], [2.07, 13.45, 29.55], [2.01, 2.39, 41.1], [3.38, 3.19, 38.73], [3.38, 1.61, 36.38], [2.01, 2.4, 34.03], [3.4, 3.2, 31.61], [3.49, 1.49, 28.78], [3.37, 14.29, 41.1], [4.74, 0.81, 38.73], [4.74, 13.51, 36.38], [3.38, 14.31, 34.03], [4.73, 0.83, 31.65], [4.8, 13.42, 29.42], [4.74, 2.39, 41.1], [0.65, 3.19, 38.73], [0.65, 1.61, 36.38], [4.74, 2.4, 34.03], [0.65, 3.19, 31.65], [0.71, 1.57, 29.3], [0.65, 4.77, 41.1], [2.01, 5.57, 38.73], [2.01, 3.99, 36.38], [0.65, 4.78, 34.03], [1.99, 5.57, 31.72], [1.92, 3.96, 29.29], [2.01, 7.15, 41.1], [3.38, 7.95, 38.73], [3.38, 6.37, 36.38], [2.01, 7.16, 34.03], [3.36, 8.0, 31.74], [3.4, 6.36, 29.63], [3.37, 4.77, 41.1], [4.74, 5.57, 38.73], [4.74, 3.99, 36.38], [3.38, 4.78, 34.03], [4.76, 5.55, 31.71], [4.6, 4.01, 28.67], [4.74, 7.15, 41.1], [0.65, 7.95, 38.73], [0.65, 6.37, 36.38], [4.74, 7.16, 34.03], [0.61, 7.96, 31.57], [0.62, 6.33, 29.16]], "largest_force_eV_per_A": 0.058}, "run_times": ["structure search with the learned potential PET-MAD and D3 (192 atoms): 470 s on 16 vCPUs (AMD EPYC).", "r²SCAN+rVV10 potentials and edges of a bulk crystal in our DFT code (20 atoms): 8 s on 16 vCPUs (AMD EPYC).", "HSE06 band edges of a bulk crystal in our DFT code (20 atoms): 67 s on 60 vCPUs (AMD EPYC).", "r²SCAN+rVV10 relaxation of a slab in our DFT code, 3 runs (120 to 192 atoms): 820 to 3,763 s each on 16 vCPUs (AMD EPYC).", "r²SCAN+rVV10 single point of a slab in our DFT code, 2 runs (120 to 192 atoms): 277 to 1,127 s each on 16 vCPUs (AMD EPYC).", "r²SCAN+rVV10 relaxation of a slab in our DFT code (72 atoms): 35 s on 16 vCPUs (Intel Xeon).", "r²SCAN+rVV10 single point of a slab in our DFT code (72 atoms): 19 s on 16 vCPUs (AMD EPYC)."]}